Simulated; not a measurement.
{"property": "local vibrational modes of a defect", "host": "monoclinic HfO₂", "formula": "HfO2", "defect": "S on a site of O paired with an interstitial H", "symbol": "S_O–H_i", "charge": "+1", "space_group_of_the_host": "P2_1/c", "series": ["Local modes of an interstitial H paired with another defect, in monoclinic HfO₂", "Local modes of S_O–H_i in monoclinic HfO₂, by charge", "Local modes of S_O–H_i(+1) across hosts"], "method": "Every value is calculated by DFT, and not measured, in the plane-wave PAW program VASP 6.6.1, and is in the meta-GGA r²SCAN unless it's under another method's name. The cell has 96 sites, on the lattice of r²SCAN in our DFT code, with one mean-value k-point, a cutoff of 500 eV and the PAW files H_GW, Hf_sv_GW, O_GW_new and S_GW. Its charge has a uniform background, and its forces no correction for that. Each run began with a rough one in PBEsol, from neutral atoms, whose mismatch in charge can set off a BRMIX warning there. The form and spin that it starts from were the lowest at this charge in HSE06, in a search of many sites, shapes and spins in our DFT code, on an earlier build, in which this charge is stable for some Fermi levels. That leaves out states whose carrier spreads into the host's bands. Such a search misses a lower form in about 4% of cases. r²SCAN relaxed that start, and moved the light atom (H#1) by ±0.02 Å along three axes. The other force constants began as the perfect supercell's in r²SCAN, with guessed springs for new bonds. Those that a local mode needs were then calculated, by further moves along it, until at least 95% of it lay along calculated moves. That analysis is by our own code. To compare methods, the screened hybrid HSE06 and the GGAs PBEsol and RPBE were each set to relax the defect in that cell, and to move it there along the highest of those modes, up to three (only the highest of a degenerate set), allowing for a small change in their shape. All keep that one lattice. Each method's own would change its values. A stretch's anharmonic levels solve Schrödinger's equation on r²SCAN's curve along that mode alone. That leaves out its coupling to bends, rotation and the neighbours' own motion, which matters most for H between two atoms or in a strong hydrogen bond. There is no dispersion term, spin–orbit coupling, temperature or zero-point expansion of the lattice.", "lab_check": "For modes of H, r²SCAN passed a check against 43 measured lines, mostly stretches, in Si, Ge, III–V and II–VI compounds and oxides. Taking the anharmonic fundamental where one is given, it was 3.3% off on average and 12% at worst, and its changes between defects in one host were 15% off, with the right sign in all 61 that were over 3%. Ten of those stretches have only a harmonic value, which was 5% too high on average. With the same anharmonic shifts, HSE06 was about 4% off (mostly too high), PBEsol 6% (mostly too low) and RPBE 3%. Over both H and heavier atoms, 45 isotope shifts were 4.6% off. Most of the measured lines were read in abstracts, reviews and tables, and no mode in a gap of the host's bands was among them.", "known_error": "In 95 defects in oxides, nitrides and other crystals with wide gaps, a cell of about twice this size changed local modes by 0.5% on average and 2.6% at most, but for one that relaxed otherwise. A 2×2×2 k-mesh changed those of about 120 defects by 0.2% on average and 3% at most. Harder PAW files at 950 eV changed 115 defects' modes by 0.5% on average and 7% at most. Moving every atom changed three defects' by at most 0.2%. A mode near a band's edge can count as local in one cell and not in another, and one can be missed if it's weakly localised, above all in a gap, or if it lies mostly on a displaced neighbour. Under 1,000 cm⁻¹ HSE06's values, which come from its forces, are now and then rough. ", "definitions": "A local mode here lies outside the perfect crystal's phonon bands (over 1% above their top, or in a gap and 2.5% clear of them), and has at least 30% of its kinetic energy on the light atoms and their neighbours. The defect's other atoms may have modes of their own, which are given apart, and only where they were calculated and lie over 2% above the bands. The point group is that of the atoms within about 3 Å of the defect, to 0.05 Å. Modes that it makes degenerate are given as one, at their mean, since the cell's shape and its k-points can split them, and can lower the point group too. Wavenumbers are harmonic unless they're called anharmonic, and are for each element's commonest isotope. Whether a mode shows in infrared absorption or Raman scattering isn't calculated. A light atom's force constants and own wavenumbers are with every other atom held, along its three principal axes, and aren't lines of a spectrum. Its quartiles are those of the wavenumbers among which its kinetic energy along that axis is shared once all atoms move. Inside the host's bands these are rough, since they rest mostly on the perfect crystal's force constants, and are no sharp lines. A small v is a vacancy.", "notes": ["In its shape's description a list of an atom's neighbours stops at twelve, so more can lie within its range of lengths."], "structure_in_r²SCAN": {"shape": "One S lies 0.78 Å from a 3-fold site of O, with 4 Hf at 2.37 to 3.03 Å and 8 O at 2.67 to 3.02 Å. One H lies between the sites, with 1 O at 0.97 Å. Those two atoms are 3.55 Å apart.", "point_group": "C1", "atoms_Å": {"H#1": "0.000 0.000 0.000", "O#2": "-0.332 0.810 0.425", "Hf#3": "-2.400 0.003 0.361", "S#4": "-1.353 3.269 0.242", "O#5": "-1.124 -1.484 -0.314"}, "largest_force_left_eV/Å": 0.006}, "electrons_in_r²SCAN": {"net_spin_μB": 0, "least_gap_within_one_spin_at_the_k_point_eV": 4.05, "energies_of_other_net_spins_above_it_unrelaxed_eV": {"2 μB": 4.24}}, "top_of_the_host's_phonon_bands_in_r²SCAN": "820 cm⁻¹, from the force constants of a perfect cell of 144 sites. Those lack the long-range field of the longest longitudinal optical waves, which may lie higher, or in a gap. Without that field a gap among the optical bands can also close, and a mode in it then isn't listed.", "local_modes": [{"r²SCAN_wavenumber_cm⁻¹": 3557, "degeneracy": 1, "lies": "334% above the host's phonon bands", "motion": "It mainly stretches O#2–H#1.", "shares_of_its_kinetic_energy": {"H#1": 0.94, "O#2": 0.06}, "moves_for_a_longest_of_1": {"H#1": "0.37 -0.82 -0.44", "O#2": "-0.02 0.05 0.03"}, "changes_of_bonds_with_those_moves": {"H#1–O#2": 1.06, "H#1–Hf#3": 0.43}, "isotopes_in_r²SCAN": [{"change": "D in place of H at H#1", "wavenumber_cm⁻¹": 2585, "shift_cm⁻¹": -971.9, "ratio_of_H's_to_D's": 1.376}, {"change": "¹⁸O in place of ¹⁶O at O#2", "wavenumber_cm⁻¹": 3546, "shift_cm⁻¹": -10.9}], "anharmonic_in_r²SCAN": {"fundamental_cm⁻¹": 3366, "change_from_the_harmonic_%": -5.4, "first_overtone_cm⁻¹": 6534, "fundamental_with_D_cm⁻¹": 2485, "ratio_of_H's_to_D's": 1.355, "change_in_O#2–H#1_in_Å_and_energy_in_eV": ["-0.254 2.915", "-0.127 0.495", "0.000 0.000", "0.127 0.265", "0.254 0.803", "0.382 1.385", "0.509 1.916"], "notes": ["Of the terms that are left out, the neighbours' giving way to its mean pull would by itself lower it by roughly 2%."]}, "by_method_cm⁻¹": {"r²SCAN": 3557, "HSE06": 3615, "PBEsol": 3329, "RPBE": 3482}, "methods'_range_as_%_of_their_mean": 8.2}, {"r²SCAN_wavenumber_cm⁻¹": 907, "degeneracy": 1, "lies": "11% above the host's phonon bands", "motion": "H#1 moves across its bond to O#2: a bend, or wag.", "shares_of_its_kinetic_energy": {"H#1": 0.86, "O#2": 0.08}, "moves_for_a_longest_of_1": {"H#1": "0.78 0.52 -0.36", "O#2": "-0.05 -0.05 0.02"}, "changes_of_bonds_with_those_moves": {"H#1–Hf#3": 0.82}, "isotopes_in_r²SCAN": [{"change": "D in place of H at H#1", "no_value": "It then mixes with other modes, or no longer counts as local."}, {"change": "¹⁸O in place of ¹⁶O at O#2", "wavenumber_cm⁻¹": 904, "shift_cm⁻¹": -3.8}], "by_method_cm⁻¹": {"r²SCAN": 907, "HSE06": 930, "PBEsol": 877, "RPBE": 875}, "methods'_range_as_%_of_their_mean": 6.2}], "light_atoms_in_r²SCAN": [{"atom": "H#1", "neighbours_Å": {"O#2": 0.974, "Hf#3": 2.427}, "angle_between_them_°": 66, "nearest_N_O_or_F_that_it_faces": "O#5, at 1.89 Å from it and 2.54 Å from O#2, with an angle of 122° at the H", "principal_axes": [{"axis": "-0.37 0.82 0.44", "force_constant_eV/Å²": 44.3, "own_wavenumber_cm⁻¹": 3459, "quartiles_cm⁻¹": [3560, 3560, 3560]}, {"axis": "0.76 0.54 -0.36", "force_constant_eV/Å²": 2.79, "own_wavenumber_cm⁻¹": 867, "quartiles_cm⁻¹": [910, 910, 910]}, {"axis": "0.53 -0.20 0.82", "force_constant_eV/Å²": 2.12, "own_wavenumber_cm⁻¹": 756, "quartiles_cm⁻¹": [760, 780, 800]}], "harmonic_zero_point_energy_saved_by_D_meV": 90}], "bonds_by_method_Å": {"H#1–O#2": {"r²SCAN": 0.974, "HSE06": 0.971, "PBEsol": 0.993, "RPBE": 0.979}, "H#1···O#5": {"r²SCAN": 1.888, "HSE06": 1.872, "PBEsol": 1.835, "RPBE": 1.91}}, "host_crystal": {"primitive_cell_Å": ["5.1136 0.0000 -0.0068", "0.0000 5.1816 0.0000", "-0.8647 0.0000 5.2237"], "supercell_matrices": {"96 sites": [[0, 0, -2], [2, 0, 1], [-1, -2, 0]]}}, "run_times": ["r²SCAN relaxation, force constants and local modes, in VASP, in the small cell (97 atoms): 4,745 s on 16 vCPUs (AMD EPYC).", "HSE06 relaxation and displacements, in VASP, in the small cell (97 atoms): 4,106 s on 32 vCPUs (AMD EPYC).", "PBEsol relaxation and displacements, in VASP, in the small cell (97 atoms): 870 s on 16 vCPUs (AMD EPYC).", "RPBE relaxation and displacements, in VASP, in the small cell (97 atoms): 1,327 s on 16 vCPUs (AMD EPYC).", "r²SCAN single point at another spin, in VASP, in the small cell (97 atoms): 305 s on 32 vCPUs (AMD EPYC)."]}